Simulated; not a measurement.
{"series": "Adsorption of trimethylsilyl compounds, Me3SiX, on Si(111), with one H on each top Si atom, beyond DFT", "what_changes": "the group X", "about": "These values are gathered from the members' own records, and the series may have further members that aren't given here. A pair of members is compared in the methods that have both. The methods disagree on it if two put it in opposite orders, each by more than any stated margin, and it's otherwise too close to tell if one is within that margin. Signs are counted likewise. A percentage is null where the mean size is within the margin. Agreement between methods doesn't show that they're right.", "quantities": [{"quantity": "adsorption energy, in eV", "methods_and_checks": ["Plane-wave PAW DFT, with one adsorbate in a periodic slab's cell. A learned potential proposed the poses, r²SCAN+rVV10 relaxed the best, and the other functionals took its lowest structure, which they relaxed again on metals and left as it was elsewhere, so another form may be lower in them. Each value is for the lowest structure found in which the adsorbate stays whole, counted from the clean slab and the free adsorbate, and is negative for binding. A member that reacted in every start, or in effect in its lowest structure, is missing. Reactions weren't searched for and no barrier was calculated, so a member with no remark on a lower product may be only metastable too. Members can also differ in their cell, as each one's coverage shows, and unlike surfaces in their slab's thickness and in how fully they're ended. The methods beyond DFT are single points on r²SCAN+rVV10's structures. The RPA takes the whole slab and PBEsol's orbitals, and rSE adds renormalised single excitations. A CCSD(T)-corrected value is RPA+rSE's on the slab, or failing that r²SCAN+rVV10's, plus CCSD(T)'s difference from it on a capped cluster."], "members": [{"member": "SiMe3Cl", "note": "0.9 per nm²; no bond to the surface; in r²SCAN+rVV10 its class is unchecked against measurements; in CCSD(T) its class is unchecked against measurements", "CCSD(T)-corrected": -0.27, "RPA+rSE": -0.27, "RPA": -0.22, "r²SCAN+rVV10": -0.27, "rev-vdW-DF2": -0.29, "RPBE-D3": -0.3, "HSE06-D3": -0.4, "ωB97M-V": -0.35}, {"member": "SiMe3(OMe)", "note": "0.9 per nm²; no bond to the surface; in r²SCAN+rVV10 its class is unchecked against measurements; in CCSD(T) its class is unchecked against measurements", "CCSD(T)-corrected": -0.3, "RPA+rSE": -0.3, "RPA": -0.23, "r²SCAN+rVV10": -0.3, "rev-vdW-DF2": -0.32, "RPBE-D3": -0.33, "HSE06-D3": -0.42, "ωB97M-V": -0.39}, {"member": "SiMe3(NMe2)", "note": "0.9 per nm²; no bond to the surface; in r²SCAN+rVV10 its class is unchecked against measurements; in CCSD(T) its class is unchecked against measurements", "CCSD(T)-corrected": -0.36, "RPA+rSE": -0.37, "RPA": -0.26, "r²SCAN+rVV10": -0.38, "rev-vdW-DF2": -0.41, "RPBE-D3": -0.4, "HSE06-D3": -0.51, "ωB97M-V": -0.45}], "agreement": {"margin": 0.05, "all methods": {"on_each_member's_sign": {"agree": 3, "disagree": 0}, "on_each_pair's_order": {"agree": 0, "disagree": 0, "too_close_to_tell": 3}}, "RPA+rSE against CCSD(T)-corrected": {"on_each_member's_sign": {"agree": 3, "disagree": 0}, "on_each_pair's_order": {"agree": 2, "disagree": 0, "too_close_to_tell": 1}, "mean_difference": -0.00333, "mean_absolute_difference_as_percent_of_the_mean_size": 1.1, "mean_absolute_difference_in_changes_between_members_as_percent_of_their_mean_size": 11.1}, "RPA against CCSD(T)-corrected": {"on_each_member's_sign": {"agree": 3, "disagree": 0}, "on_each_pair's_order": {"agree": 0, "disagree": 0, "too_close_to_tell": 3}, "mean_difference": 0.0733, "mean_absolute_difference_as_percent_of_the_mean_size": 23.7, "mean_absolute_difference_in_changes_between_members_as_percent_of_their_mean_size": 55.6}, "r²SCAN+rVV10 against CCSD(T)-corrected": {"on_each_member's_sign": {"agree": 3, "disagree": 0}, "on_each_pair's_order": {"agree": 2, "disagree": 0, "too_close_to_tell": 1}, "mean_difference": -0.00667, "mean_absolute_difference_as_percent_of_the_mean_size": 2.2, "mean_absolute_difference_in_changes_between_members_as_percent_of_their_mean_size": 22.2}, "rev-vdW-DF2 against CCSD(T)-corrected": {"on_each_member's_sign": {"agree": 3, "disagree": 0}, "on_each_pair's_order": {"agree": 2, "disagree": 0, "too_close_to_tell": 1}, "mean_difference": -0.03, "mean_absolute_difference_as_percent_of_the_mean_size": 9.7, "mean_absolute_difference_in_changes_between_members_as_percent_of_their_mean_size": 33.3}, "RPBE-D3 against CCSD(T)-corrected": {"on_each_member's_sign": {"agree": 3, "disagree": 0}, "on_each_pair's_order": {"agree": 2, "disagree": 0, "too_close_to_tell": 1}, "mean_difference": -0.0333, "mean_absolute_difference_as_percent_of_the_mean_size": 10.8, "mean_absolute_difference_in_changes_between_members_as_percent_of_their_mean_size": 11.1}, "HSE06-D3 against CCSD(T)-corrected": {"on_each_member's_sign": {"agree": 3, "disagree": 0}, "on_each_pair's_order": {"agree": 2, "disagree": 0, "too_close_to_tell": 1}, "mean_difference": -0.133, "mean_absolute_difference_as_percent_of_the_mean_size": 43.0, "mean_absolute_difference_in_changes_between_members_as_percent_of_their_mean_size": 33.3}, "ωB97M-V against CCSD(T)-corrected": {"on_each_member's_sign": {"agree": 3, "disagree": 0}, "on_each_pair's_order": {"agree": 2, "disagree": 0, "too_close_to_tell": 1}, "mean_difference": -0.0867, "mean_absolute_difference_as_percent_of_the_mean_size": 28.0, "mean_absolute_difference_in_changes_between_members_as_percent_of_their_mean_size": 11.1}}}]}